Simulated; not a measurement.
{"subject": "Diffusion of H as an interstitial along the coincidence interface of B20 CoSi(001) with Ti-terminated TiN(111)", "series": ["Interstitials diffusing along the coincidence interface of B20 CoSi(001) with Ti-terminated TiN(111), in which the moving element changes", "Diffusion of H as an interstitial along interfaces of CoSi (B20), in which the liner or cap changes"], "method": "Plane-wave PAW r²SCAN, at a cutoff of 510 eV, with no spin–orbit coupling, zero-point energy, tunnelling or entropy. The periodic cell has 249 sites and one defect, 8.8 Å from its images. Its size is fixed, as are the atoms at its second interface, 13.7 Å away through the CoSi and 9.4 Å on the other side. The perfect crystal's cell has 128 sites, and meshes that are about as dense. A learned potential proposed the defect's forms and the hops between them, some of several atoms at once, from 4.5 Å into the CoSi, where heights are negative, to 1.0 Å beyond the interface. The guest wasn't tried on the sites of the TiN or inside that, where it may lie lower. An optimiser of ours then relaxed on r²SCAN's forces the forms that might be lowest, and the forms and saddles of the lowest routes, aiming at 0.03 eV/Å, on 3 k-points and with a Gaussian smearing of 0.25 eV. Those runs had no spin. Hops in which atoms pass from site to site in a ring round the cell, or that take an antisite about half its width from the rest of the defect, were left out. Each relaxed hop was traced from end to end, in steps that move no atom by more than about 0.7 Å, so a short one may have no points but its ends and its top. No frequencies were calculated. Each energy is a single point on 22 k-points, with a search for lower electronic states, extrapolated from a smearing of 0.15 eV. There the program solves a few k-points and interpolates to the rest, and the search's trials take a coarser mesh. The other methods are such single points on r²SCAN's deciding structures, on 22 k-points, scaled to their own volume of CoSi: PBEsol (480 eV, lengths × 1.0007) and RPBE (480 eV, lengths × 1.0174). Lengths, charges and moments are r²SCAN's. A route is a chain of hops that carries H on without end, at least partly along the named direction, and its migration barrier is its highest point over that defect's lowest form. Each migration barrier counts from the lowest state in its own cell, so where the interface binds the mover it can have a higher one than the crystal and still carry more.", "known_errors": "In random cases without a gap, a second search, twice as hard and on another potential, changed the easiest direction's value by 0.03 eV on average (2% of the mean value), and by over 0.1 eV in 4 of 32, and the other direction's by 0.02 eV on average (1% of the mean value), and by over 0.1 eV in 3 of 32. In tests, mostly of metals' grain boundaries, a new search in a cell of about twice the area changed the easiest direction's value by 0.15 eV on average (8% of the mean value), and by over 0.1 eV in 7 of 12, and the other direction's by 0.13 eV on average (6% of the mean value), and by over 0.1 eV in 3 of 11. One ordered boundary or interface at 0 K isn't a real one, which is more disordered and has many routes.", "lab_check": "This sort missed its lab check, of activation energies along wires' interfaces. Differences between liners or caps were off by 0.39 eV, or 128% of their measured size. Real liners and caps are often amorphous, and ours are crystals.", "clean_interface": {"method": "r²SCAN", "surface_cells_of_wire_and_partner": [6, 15], "angle_between_their_shortest_lattice_vectors_deg": 0.0, "wire_strain_percent": 0, "partner_principal_strains_percent": [1.5, -2.4], "wire_thickness_A": 13.7, "partner_thickness_A": 9.4, "wire_atoms_in_a_full_layer": 24, "wire_atoms_added_at_the_interface": 0, "wires_outer_layers": [{"atoms": 24, "spacing_from_the_partners_first_layer_A": 2.4}], "pairs_across_the_interface": {"Co-N": {"shortest_A": 3.25}, "Co-Ti": {"shortest_A": 2.31, "within_3.43_A": {"pairs_per_nm2": 25.2, "mean_A": 2.88}}, "Si-N": {"shortest_A": 3.25}, "Si-Ti": {"shortest_A": 2.39, "within_3.25_A": {"pairs_per_nm2": 22.6, "mean_A": 2.79}}}, "work_of_separation_J_m2": 3.92, "work_of_parting_one_layer_within_the_wire_J_m2": 3.14, "doubts": ["Some of these results are doubtful; see the notes after them."], "found_by": "learned potentials' searches over translations and the number of the wire's formula units, with the lowest forms relaxed in r²SCAN. The orientation and termination were chosen, and the interface was kept sharp.", "notes_on_the_results": {"doubts": ["It has an electronic state 0.20 eV a cell below the one in which it was relaxed."]}}, "doubts": ["Some of these results are doubtful; see the notes after them."], "in_the_perfect_crystal": [{"defect": "H as an interstitial", "searched": {"PET-MAD": {"starts": 31, "forms": 3, "paths": 49}, "r²SCAN": {"forms": 1, "paths": 1, "further_tops_looked_at": 8}}, "forms": [{"form": "A", "H": {"neighbours_A": {"Co": [1.65, 1.65, 1.65]}, "next_atom_beyond_those_A": 2.07, "Voronoi_volume_A3": 6.2, "Bader_charge_e": -0.28}, "over_the_lowest_form_eV": {"r²SCAN": 0.0}}], "main_hops": [{"hop": 1, "between_forms": ["A", "A"], "atoms_that_move_A": [["H", 2.86]], "H_at_the_top": {"neighbours_A": {"Co": [1.44, 2.0], "Si": [1.65, 1.72]}, "next_atom_beyond_those_A": 2.38, "Voronoi_volume_A3": 6.6, "Bader_charge_e": -0.59}, "top_over_its_two_ends_eV": {"r²SCAN": [0.95, 0.95]}, "top_over_the_lowest_form_eV": {"r²SCAN": 0.95}}], "lowest_route_in_any_direction": {"hops_in_a_repeat": 2, "repeat_A": 4.38, "highest_hop": 1, "migration_barrier_eV": {"r²SCAN": 0.95, "PBEsol": 0.98, "RPBE": 0.86}}}], "at_the_interface": [{"defect": "H as an interstitial", "searched": {"PET-MAD": {"starts": 224, "forms": 59, "paths": 197}, "r²SCAN": {"forms": 15, "paths": 15, "further_tops_looked_at": 6}}, "forms": [{"form": "A", "H": {"height_A": 0.24, "neighbours_A": {"Co": [1.58], "Ti": [1.9, 1.92, 1.93]}, "next_atom_beyond_those_A": 2.55, "Voronoi_volume_A3": 8.7, "Bader_charge_e": -0.57, "moment_muB": -0.0}, "over_the_lowest_form_eV": {"r²SCAN": 0.0}}, {"form": "B", "H": {"height_A": 0.16, "neighbours_A": {"Co": [1.68], "Ti": [1.91, 1.91, 1.99]}, "next_atom_beyond_those_A": 2.44, "Voronoi_volume_A3": 8.7, "Bader_charge_e": -0.56, "moment_muB": -0.0}, "over_the_lowest_form_eV": {"r²SCAN": 0.13}}, {"form": "C", "H": {"height_A": 0.35, "neighbours_A": {"Co": [1.56], "Ti": [1.86, 1.9, 1.9]}, "next_atom_beyond_those_A": 2.5, "Voronoi_volume_A3": 8.3, "Bader_charge_e": -0.57, "moment_muB": -0.0}, "over_the_lowest_form_eV": {"r²SCAN": 0.16}}, {"form": "D", "H": {"height_A": 0.24, "neighbours_A": {"Ti": [1.84, 1.91, 1.94], "Co": [1.93]}, "next_atom_beyond_those_A": 2.39, "Voronoi_volume_A3": 8.9, "Bader_charge_e": -0.58, "moment_muB": -0.0}, "over_the_lowest_form_eV": {"r²SCAN": 0.18}}, {"form": "E", "H": {"height_A": 0.32, "neighbours_A": {"Ti": [1.83, 1.84, 1.88]}, "next_atom_beyond_those_A": 2.19, "Voronoi_volume_A3": 9.0, "Bader_charge_e": -0.59, "moment_muB": 0.0}, "over_the_lowest_form_eV": {"r²SCAN": 0.2}}, {"form": "F", "H": {"height_A": 0.38, "neighbours_A": {"Ti": [1.81, 1.83, 1.92], "Si": [2.09]}, "next_atom_beyond_those_A": 2.44, "Voronoi_volume_A3": 9.1, "Bader_charge_e": -0.61, "moment_muB": 0.0}, "over_the_lowest_form_eV": {"r²SCAN": 0.27}}, {"form": "G", "H": {"height_A": 0.42, "neighbours_A": {"Co": [1.54], "Ti": [1.84, 1.86, 1.86]}, "next_atom_beyond_those_A": 2.47, "Voronoi_volume_A3": 7.8, "Bader_charge_e": -0.57, "moment_muB": -0.0}, "over_the_lowest_form_eV": {"r²SCAN": 0.33}}, {"form": "H", "H": {"height_A": 0.38, "neighbours_A": {"Ti": [1.81, 1.82, 1.84], "Si": [2.09]}, "next_atom_beyond_those_A": 2.49, "Voronoi_volume_A3": 8.6, "Bader_charge_e": -0.61, "moment_muB": 0.0}, "over_the_lowest_form_eV": {"r²SCAN": 0.4}}, {"form": "I", "H": {"height_A": 0.11, "neighbours_A": {"Co": [1.51]}, "next_atom_beyond_those_A": 1.9, "Voronoi_volume_A3": 8.6, "Bader_charge_e": -0.5, "moment_muB": -0.0}, "over_the_lowest_form_eV": {"r²SCAN": 0.45}}, {"form": "J", "H": {"height_A": 0.16, "neighbours_A": {"Co": [1.63], "Ti": [1.91, 1.92, 2.0], "Si": [1.96]}, "next_atom_beyond_those_A": 2.56, "Voronoi_volume_A3": 7.9, "Bader_charge_e": -0.58, "moment_muB": 0.0}, "over_the_lowest_form_eV": {"r²SCAN": 0.55}}, {"form": "K", "H": {"height_A": 0.12, "neighbours_A": {"Si": [1.84], "Ti": [1.87, 1.92, 2.0], "N": [2.17]}, "next_atom_beyond_those_A": 2.51, "Voronoi_volume_A3": 8.9, "Bader_charge_e": -0.61, "moment_muB": 0.0}, "over_the_lowest_form_eV": {"r²SCAN": 0.74}}, {"form": "L", "H": {"height_A": 0.14, "neighbours_A": {"Ti": [1.85, 1.92, 1.97], "Si": [1.95]}, "next_atom_beyond_those_A": 2.2, "Voronoi_volume_A3": 8.3, "Bader_charge_e": -0.55, "moment_muB": 0.0}, "over_the_lowest_form_eV": {"r²SCAN": 0.89}}], "main_hops": [{"hop": 1, "between_forms": ["B", "E"], "atoms_that_move_A": [["H", 2.82]], "H_at_the_top": {"height_A": 0.23, "neighbours_A": {"Co": [1.47]}, "next_atom_beyond_those_A": 1.8, "Voronoi_volume_A3": 8.3, "Bader_charge_e": -0.51, "moment_muB": 0.0}, "top_over_its_two_ends_eV": {"r²SCAN": [0.59, 0.52]}, "top_over_the_lowest_form_eV": {"r²SCAN": 0.72}}, {"hop": 2, "between_forms": ["I", "J"], "atoms_that_move_A": [["H", 1.63]], "H_at_the_top": {"height_A": 0.19, "neighbours_A": {"Co": [1.48], "Ti": [1.78, 1.8]}, "next_atom_beyond_those_A": 2.18, "Voronoi_volume_A3": 8.3, "Bader_charge_e": -0.52, "moment_muB": 0.0}, "top_over_its_two_ends_eV": {"r²SCAN": [0.39, 0.28]}, "top_over_the_lowest_form_eV": {"r²SCAN": 0.84}}, {"hop": 3, "between_forms": ["B", "K"], "atoms_that_move_A": [["H", 1.73]], "H_at_the_top": {"height_A": -0.01, "neighbours_A": {"Ti": [1.81, 1.91], "Si": [1.84]}, "next_atom_beyond_those_A": 2.13, "Voronoi_volume_A3": 9.1, "Bader_charge_e": -0.61, "moment_muB": 0.0}, "top_over_its_two_ends_eV": {"r²SCAN": [0.73, 0.12]}, "top_over_the_lowest_form_eV": {"r²SCAN": 0.86}}, {"hop": 4, "between_forms": ["F", "D"], "atoms_that_move_A": [["H", 2.98]], "H_at_the_top": {"height_A": 0.07, "neighbours_A": {"Ti": [1.79, 1.82], "Si": [1.87]}, "next_atom_beyond_those_A": 2.15, "Voronoi_volume_A3": 8.5, "Bader_charge_e": -0.63, "moment_muB": 0.0}, "top_over_its_two_ends_eV": {"r²SCAN": [0.6, 0.69]}, "top_over_the_lowest_form_eV": {"r²SCAN": 0.87}}, {"hop": 5, "between_forms": ["J", "K"], "atoms_that_move_A": [["H", 1.74]], "H_at_the_top": {"height_A": -0.06, "neighbours_A": {"Si": [1.85], "Ti": [1.86, 2.02], "Co": [1.92]}, "next_atom_beyond_those_A": 2.3, "Voronoi_volume_A3": 8.8, "Bader_charge_e": -0.57, "moment_muB": 0.0}, "top_over_its_two_ends_eV": {"r²SCAN": [0.32, 0.13]}, "top_over_the_lowest_form_eV": {"r²SCAN": 0.87}}, {"hop": 6, "between_forms": ["G", "L"], "atoms_that_move_A": [["H", 1.63]], "H_at_the_top": {"height_A": 0.14, "neighbours_A": {"Ti": [1.85, 1.92, 1.97], "Si": [1.95]}, "next_atom_beyond_those_A": 2.2, "Voronoi_volume_A3": 8.3, "Bader_charge_e": -0.55, "moment_muB": 0.0}, "top": "Its higher end, as no barrier was found between the two.", "top_over_its_two_ends_eV": {"r²SCAN": [0.56, 0.0]}, "top_over_the_lowest_form_eV": {"r²SCAN": 0.89}}, {"hop": 7, "between_forms": ["H", "K"], "atoms_that_move_A": [["H", 1.7]], "H_at_the_top": {"height_A": 0.11, "neighbours_A": {"Ti": [1.73, 1.75], "Si": [1.83]}, "next_atom_beyond_those_A": 2.31, "Voronoi_volume_A3": 9.0, "Bader_charge_e": -0.65, "moment_muB": 0.0}, "top_over_its_two_ends_eV": {"r²SCAN": [0.5, 0.17]}, "top_over_the_lowest_form_eV": {"r²SCAN": 0.91}}, {"hop": 8, "between_forms": ["L", "C"], "atoms_that_move_A": [["H", 1.77]], "H_at_the_top": {"height_A": 0.07, "neighbours_A": {"Ti": [1.81, 1.84], "Si": [1.86]}, "next_atom_beyond_those_A": 2.22, "Voronoi_volume_A3": 8.5, "Bader_charge_e": -0.58, "moment_muB": -0.0}, "top_over_its_two_ends_eV": {"r²SCAN": [0.05, 0.78]}, "top_over_the_lowest_form_eV": {"r²SCAN": 0.94}}], "lowest_route_along_[100]": {"hops_in_a_repeat": 5, "repeat_A": {"[100]": 8.76, "[010]": 0.0}, "highest_hop": 5, "migration_barrier_eV": {"r²SCAN": 0.87, "PBEsol": 0.76, "RPBE": 0.77}}, "lowest_route_along_[010]": {"hops_in_a_repeat": 11, "repeat_A": {"[100]": 4.38, "[010]": 13.15}, "highest_hop": 8, "migration_barrier_eV": {"r²SCAN": 0.94, "PBEsol": 0.86, "RPBE": 0.86}}}], "result": {"in the perfect crystal": {"migration_barrier_eV": {"r²SCAN": 0.95, "PBEsol": 0.98, "RPBE": 0.86}}, "along [100]": {"migration_barrier_eV": {"r²SCAN": 0.87, "PBEsol": 0.76, "RPBE": 0.77}}, "along [010]": {"migration_barrier_eV": {"r²SCAN": 0.94, "PBEsol": 0.86, "RPBE": 0.86}}, "segregation_energy_eV_negative_if_bound": {"r²SCAN": -1.19, "PBEsol": -1.05, "RPBE": -1.08}, "easiest_top_over_the_lowest_state_in_the_perfect_crystal_eV": {"r²SCAN": -0.32, "PBEsol": -0.29, "RPBE": -0.31}, "easiest_direction_less_the_perfect_crystal_eV": {"r²SCAN": -0.08, "PBEsol": -0.22, "RPBE": -0.08}, "agreement": "The methods agree on the sign. In r²SCAN, PBEsol and RPBE the migration barrier is lower along the interface. They span 0.14 eV, or 64% of the largest.", "with_the_segregation_energy_counted": {"about": "That difference plus the segregation energy is the change in the activation energy of the flux that this defect carries, while it's dilute and in equilibrium with the perfect crystal. A strongly bound one soon fills its sites, and then gains less. Another defect may carry more.", "easiest_direction_less_the_perfect_crystal_eV": {"r²SCAN": -1.27, "PBEsol": -1.27, "RPBE": -1.17}, "agreement": "The methods agree on the sign. In r²SCAN, PBEsol and RPBE that flux has a lower activation energy along the interface. They span 0.10 eV, or 8% of the largest."}, "log10_rates": {"about": "The common logarithm of (kT/h) exp(−E/kT), per second, with that migration barrier as E. The prefactor is assumed, and entropies and correlation are left out, so it may be off by a few powers of ten. It's for a defect that is already there.", "at_100_C": {"easiest direction": {"r²SCAN": 1.1, "PBEsol": 2.6, "RPBE": 2.5, "spread": 1.5}, "perfect crystal": {"r²SCAN": 0.1, "PBEsol": -0.3, "RPBE": 1.3, "spread": 1.6}}, "at_400_C": {"easiest direction": {"r²SCAN": 6.6, "PBEsol": 7.5, "RPBE": 7.4, "spread": 0.9}, "perfect crystal": {"r²SCAN": 6.0, "PBEsol": 5.8, "RPBE": 6.7, "spread": 0.9}}}}, "structures": {"of": "H as an interstitial, at the interface, relaxed in r²SCAN", "cell_A": [[8.7644, 0.0, 0.0], [-4.3822, 13.1466, 0.0], [-0.7296, 0.1152, 23.0593]], "interface_at_z_A": 11.53, "symbols": "Co Co Co Co Co Co Si Si Si Si Si Si Si Si Si Si Si Si Co Co Co Co Co Co N N N N N N N N N N N N N N N Ti Ti Ti Ti Ti Ti Ti Ti Ti Ti Ti Ti Ti Ti Ti Co Co Co Co Co Co Si Si Si Si Si Si Si Si Si Si Si Si Co Co Co Co Co Co Co Co Co Co Co Co Si Si Si Si Si Si Si Si Si Si Si Si Co Co Co Co Co Co Co Co Co Co Co Co Si Si Si Si Si Si Si Si Si Si Si Si Co Co Co Co Co Co Co Co Co Co Co Co Si Si Si Si Si Si Si Si Si Si Si Si Co Co Co Co Co Co Co Co Co Co Co Co Si Si Si Si Si Si Si Si Si Si Si Si Co Co Co Co Co Co Ti Ti Ti Ti Ti Ti Ti Ti Ti Ti Ti Ti Ti Ti Ti N N N N N N N N N N N N N N N Ti Ti Ti Ti Ti Ti Ti Ti Ti Ti Ti Ti Ti Ti Ti N N N N N N N N N N N N N N N Ti Ti Ti Ti Ti Ti Ti Ti Ti Ti Ti Ti Ti Ti Ti H", "lowest_form_A": [[3.41, 12.78, 21.88], [-0.92, 4.05, 21.73], [-0.78, 8.61, 21.86], [-0.72, 12.82, 21.89], [3.56, 4.15, 21.72], [3.52, 8.7, 21.86], [2.47, 10.73, 22.03], [6.92, 1.78, 21.87], [-1.69, 6.35, 21.82], [-1.67, 10.73, 22.0], [2.73, 1.84, 21.8], [2.69, 6.47, 21.8], [-3.06, 12.84, 22.18], [1.31, 4.17, 22.2], [1.33, 8.51, 22.61], [1.31, 12.81, 22.71], [5.69, 4.06, 22.4], [-3.04, 8.52, 22.39], [-3.93, 10.73, 22.68], [0.44, 1.92, 22.49], [0.45, 6.37, 22.61], [0.4, 10.7, 22.89], [4.8, 1.92, 22.72], [4.85, 6.37, 22.59], [-1.47, 6.17, 18.58], [-0.01, 8.82, 18.67], [0.01, 3.61, 18.57], [1.44, 6.21, 18.6], [2.9, 8.77, 18.66], [1.45, 1.0, 18.62], [2.92, 3.53, 18.58], [4.36, 6.16, 18.62], [-2.94, 8.82, 18.68], [-1.48, 11.44, 18.7], [4.38, 0.95, 18.68], [5.82, 3.57, 18.63], [1.46, 11.47, 18.73], [7.29, 0.95, 18.64], [-4.36, 11.51, 18.67], [5.84, 5.3, 19.82], [-1.47, 7.9, 19.74], [-1.44, 2.77, 19.66], [-0.02, 5.35, 19.8], [1.44, 7.9, 19.91], [0.0, 0.12, 19.78], [1.45, 2.79, 19.82], [2.9, 5.27, 19.65], [4.34, 7.86, 19.83], [-2.95, 10.54, 19.85], [2.88, 0.1, 19.75], [4.37, 2.69, 19.84], [-0.01, 10.6, 19.94], [1.47, 13.24, 19.92], [2.97, 10.55, 19.71], [3.35, 9.65, 1.01], [7.76, 0.88, 0.94], [-1.03, 5.26, 0.84], [-1.06, 9.62, 0.97], [3.31, 0.84, 0.85], [3.33, 5.26, 0.8], [4.26, 11.87, 1.02], [-0.13, 3.1, 0.88], [-0.16, 7.5, 0.95], [-0.19, 11.89, 1.05], [4.19, 3.13, 0.89], [4.25, 7.52, 0.93], [-3.18, 9.69, 1.77], [1.21, 0.92, 1.7], [1.21, 5.29, 1.67], [1.2, 9.67, 1.86], [5.57, 0.93, 1.78], [5.59, 5.3, 1.67], [-2.31, 11.83, 1.87], [2.08, 3.05, 1.76], [2.09, 7.44, 1.81], [2.09, 11.83, 1.9], [6.48, 3.06, 1.78], [-2.3, 7.44, 1.8], [4.28, 12.77, 3.13], [-0.11, 3.98, 3.04], [-0.12, 8.35, 3.11], [-0.12, 12.77, 3.14], [4.27, 3.99, 3.03], [4.27, 8.36, 3.1], [3.41, 10.52, 3.21], [7.78, 1.76, 3.14], [-0.98, 6.12, 3.1], [-1.0, 10.51, 3.19], [3.38, 1.75, 3.12], [3.4, 6.12, 3.09], [-2.37, 12.71, 3.99], [2.02, 3.94, 3.9], [2.04, 8.32, 3.97], [2.02, 12.71, 4.01], [6.41, 3.94, 3.9], [-2.35, 8.32, 3.96], [-3.22, 10.56, 4.05], [1.16, 1.8, 4.0], [1.15, 6.18, 3.96], [1.15, 10.57, 4.06], [5.53, 1.79, 4.0], [5.53, 6.18, 3.96], [3.34, 9.65, 5.32], [7.74, 0.88, 5.3], [-1.03, 5.26, 5.24], [-1.04, 9.65, 5.33], [3.34, 0.88, 5.29], [3.34, 5.26, 5.22], [4.22, 11.89, 5.39], [-0.17, 3.12, 5.3], [-0.16, 7.5, 5.33], [-0.17, 11.88, 5.39], [4.21, 3.12, 5.28], [4.23, 7.51, 5.32], [-3.17, 9.71, 6.19], [1.19, 0.93, 6.17], [1.2, 5.32, 6.09], [1.21, 9.71, 6.2], [5.59, 0.92, 6.15], [5.6, 5.3, 6.08], [-2.31, 11.84, 6.26], [2.07, 3.06, 6.15], [2.07, 7.48, 6.17], [2.08, 11.84, 6.25], [6.47, 3.05, 6.15], [-2.3, 7.46, 6.18], [4.27, 12.77, 7.53], [-0.12, 4.0, 7.41], [-0.11, 8.38, 7.48], [-0.09, 12.76, 7.51], [4.28, 3.99, 7.37], [4.29, 8.39, 7.48], [3.41, 10.54, 7.62], [7.79, 1.76, 7.6], [-0.99, 6.13, 7.52], [-0.99, 10.52, 7.63], [3.38, 1.74, 7.51], [3.4, 6.15, 7.42], [-2.38, 12.69, 8.41], [1.99, 3.94, 8.23], [2.03, 8.33, 8.34], [2.06, 12.72, 8.42], [6.45, 3.95, 8.27], [-2.33, 8.3, 8.36], [-3.24, 10.56, 8.49], [1.12, 1.84, 8.45], [1.13, 6.22, 8.3], [1.16, 10.57, 8.45], [5.58, 1.79, 8.34], [5.54, 6.17, 8.27], [3.38, 9.57, 9.74], [7.74, 0.86, 9.86], [-1.01, 5.21, 9.67], [-1.0, 9.57, 9.76], [3.34, 0.86, 9.63], [3.32, 5.25, 9.45], [4.24, 11.77, 10.15], [-0.14, 3.1, 10.22], [-0.12, 7.42, 9.95], [-0.15, 11.88, 9.95], [4.24, 3.13, 9.6], [4.24, 7.43, 9.73], [-3.16, 9.46, 10.55], [1.27, 0.96, 10.56], [1.24, 5.24, 10.33], [1.24, 9.59, 10.54], [5.47, 1.01, 10.49], [5.38, 5.21, 10.32], [-2.28, 11.78, 10.63], [2.2, 3.12, 10.41], [2.14, 7.34, 10.48], [2.0, 11.89, 10.63], [6.32, 3.16, 10.48], [-2.33, 7.24, 10.5], [-2.94, 10.66, 12.71], [2.91, 0.07, 12.52], [-1.5, 8.05, 12.53], [-0.01, 10.63, 12.54], [1.49, 13.15, 12.7], [-0.03, 5.37, 12.5], [1.45, 8.03, 12.62], [2.91, 10.57, 12.56], [-4.4, 13.13, 12.53], [1.39, 2.65, 12.63], [2.9, 5.34, 12.42], [4.37, 8.02, 12.45], [4.41, 2.66, 12.47], [5.89, 5.36, 12.65], [7.3, 2.65, 12.58], [-1.48, 9.76, 13.74], [-0.02, 12.35, 13.73], [-0.03, 7.1, 13.68], [1.45, 9.76, 13.78], [2.93, 12.31, 13.79], [1.45, 4.48, 13.66], [2.92, 7.11, 13.68], [4.36, 9.71, 13.76], [-2.93, 12.39, 13.78], [2.92, 1.82, 13.68], [4.39, 4.46, 13.65], [5.82, 7.15, 13.7], [5.84, 1.81, 13.74], [-1.44, 4.41, 13.68], [-0.02, 1.77, 13.75], [-2.94, 8.84, 14.94], [-1.44, 11.48, 14.96], [-1.47, 6.21, 14.9], [-0.02, 8.85, 14.94], [1.44, 11.45, 14.97], [-0.02, 3.6, 14.93], [1.45, 6.2, 14.86], [2.92, 8.84, 14.94], [4.36, 11.48, 14.99], [1.46, 0.95, 14.94], [2.93, 3.59, 14.87], [4.36, 6.21, 14.87], [4.36, 0.96, 14.95], [5.83, 3.56, 14.89], [7.31, 0.94, 14.96], [-1.48, 7.96, 16.18], [-0.01, 10.58, 16.23], [-0.01, 5.35, 16.15], [1.44, 7.97, 16.18], [2.91, 10.58, 16.22], [1.46, 2.71, 16.16], [2.91, 5.34, 16.13], [4.37, 7.96, 16.17], [-2.93, 10.58, 16.22], [-1.46, 13.21, 16.2], [4.37, 2.7, 16.15], [5.83, 5.34, 16.14], [1.44, 13.21, 16.22], [7.29, 2.7, 16.16], [-4.39, 13.22, 16.21], [5.82, 7.08, 17.42], [-1.47, 9.72, 17.48], [-1.48, 4.47, 17.4], [-0.0, 7.08, 17.42], [1.44, 9.72, 17.48], [0.01, 1.82, 17.4], [1.44, 4.45, 17.36], [2.9, 7.09, 17.42], [4.37, 9.71, 17.47], [-2.93, 12.33, 17.43], [2.92, 1.83, 17.42], [4.39, 4.44, 17.4], [0.0, 12.33, 17.51], [5.82, 1.82, 17.42], [2.9, 12.35, 17.48], [2.88, 3.53, 11.77]], "top_of_the_easiest_route_A": [[3.41, 12.78, 21.88], [-0.92, 4.05, 21.73], [-0.78, 8.61, 21.86], [-0.72, 12.82, 21.89], [3.56, 4.15, 21.72], [3.52, 8.7, 21.86], [2.47, 10.73, 22.03], [6.92, 1.78, 21.87], [-1.69, 6.35, 21.82], [-1.67, 10.73, 22.0], [2.73, 1.84, 21.8], [2.69, 6.47, 21.8], [-3.06, 12.84, 22.18], [1.31, 4.17, 22.2], [1.33, 8.51, 22.61], [1.31, 12.81, 22.71], [5.69, 4.06, 22.4], [-3.04, 8.52, 22.39], [-3.93, 10.73, 22.68], [0.44, 1.92, 22.49], [0.45, 6.37, 22.61], [0.4, 10.7, 22.89], [4.8, 1.92, 22.72], [4.85, 6.37, 22.59], [-1.47, 6.17, 18.58], [-0.01, 8.82, 18.67], [0.01, 3.61, 18.57], [1.44, 6.21, 18.6], [2.9, 8.77, 18.66], [1.45, 1.0, 18.62], [2.92, 3.53, 18.58], [4.36, 6.16, 18.62], [-2.94, 8.82, 18.68], [-1.48, 11.44, 18.7], [4.38, 0.95, 18.68], [5.82, 3.57, 18.63], [1.46, 11.47, 18.73], [7.29, 0.95, 18.64], [-4.36, 11.51, 18.67], [5.84, 5.3, 19.82], [-1.47, 7.9, 19.74], [-1.44, 2.77, 19.66], [-0.02, 5.35, 19.8], [1.44, 7.9, 19.91], [0.0, 0.12, 19.78], [1.45, 2.79, 19.82], [2.9, 5.27, 19.65], [4.34, 7.86, 19.83], [-2.95, 10.54, 19.85], [2.88, 0.1, 19.75], [4.37, 2.69, 19.84], [-0.01, 10.6, 19.94], [1.47, 13.24, 19.92], [2.97, 10.55, 19.71], [3.34, 9.65, 1.01], [7.75, 0.88, 0.94], [-1.04, 5.25, 0.84], [-1.07, 9.61, 0.97], [3.3, 0.83, 0.85], [3.32, 5.26, 0.8], [4.25, 11.86, 1.02], [-0.14, 3.1, 0.88], [-0.17, 7.49, 0.95], [-0.2, 11.88, 1.05], [4.18, 3.12, 0.89], [4.24, 7.51, 0.93], [-3.19, 9.68, 1.77], [1.2, 0.91, 1.69], [1.2, 5.28, 1.67], [1.19, 9.66, 1.86], [5.56, 0.92, 1.78], [5.58, 5.29, 1.67], [-2.32, 11.82, 1.87], [2.07, 3.04, 1.76], [2.08, 7.43, 1.81], [2.08, 11.82, 1.9], [6.47, 3.05, 1.78], [-2.31, 7.43, 1.8], [4.26, 12.75, 3.13], [-0.12, 3.97, 3.04], [-0.14, 8.33, 3.11], [-0.14, 12.75, 3.14], [4.25, 3.97, 3.03], [4.25, 8.35, 3.1], [3.39, 10.5, 3.21], [7.77, 1.74, 3.14], [-1.0, 6.1, 3.1], [-1.01, 10.49, 3.19], [3.36, 1.73, 3.12], [3.39, 6.1, 3.09], [-2.38, 12.68, 3.99], [2.0, 3.92, 3.9], [2.01, 8.3, 3.97], [2.01, 12.69, 4.01], [6.39, 3.92, 3.9], [-2.37, 8.3, 3.96], [-3.24, 10.54, 4.05], [1.14, 1.77, 4.0], [1.13, 6.16, 3.97], [1.13, 10.54, 4.06], [5.52, 1.78, 4.0], [5.52, 6.16, 3.96], [3.32, 9.62, 5.32], [7.71, 0.86, 5.29], [-1.06, 5.23, 5.24], [-1.07, 9.62, 5.32], [3.32, 0.86, 5.29], [3.32, 5.24, 5.23], [4.2, 11.86, 5.38], [-0.19, 3.09, 5.3], [-0.19, 7.48, 5.33], [-0.19, 11.86, 5.38], [4.19, 3.09, 5.28], [4.2, 7.48, 5.32], [-3.2, 9.67, 6.19], [1.17, 0.9, 6.16], [1.17, 5.28, 6.09], [1.18, 9.68, 6.19], [5.57, 0.89, 6.15], [5.57, 5.28, 6.08], [-2.34, 11.8, 6.25], [2.05, 3.03, 6.14], [2.04, 7.44, 6.18], [2.06, 11.81, 6.25], [6.45, 3.03, 6.15], [-2.34, 7.43, 6.18], [4.24, 12.74, 7.52], [-0.14, 3.96, 7.42], [-0.16, 8.35, 7.47], [-0.12, 12.73, 7.5], [4.26, 3.96, 7.38], [4.24, 8.35, 7.48], [3.37, 10.5, 7.63], [7.76, 1.72, 7.59], [-1.03, 6.09, 7.5], [-1.02, 10.49, 7.61], [3.36, 1.71, 7.5], [3.36, 6.12, 7.43], [-2.42, 12.66, 8.39], [1.98, 3.89, 8.23], [1.99, 8.28, 8.35], [2.04, 12.68, 8.41], [6.41, 3.91, 8.27], [-2.39, 8.28, 8.35], [-3.28, 10.53, 8.49], [1.1, 1.79, 8.42], [1.1, 6.15, 8.32], [1.13, 10.53, 8.44], [5.54, 1.76, 8.34], [5.5, 6.13, 8.29], [3.32, 9.53, 9.76], [7.71, 0.82, 9.86], [-1.04, 5.17, 9.68], [-1.04, 9.55, 9.76], [3.31, 0.83, 9.61], [3.29, 5.2, 9.47], [4.2, 11.73, 10.17], [-0.17, 3.03, 10.12], [-0.24, 7.41, 9.74], [-0.19, 11.84, 9.94], [4.21, 3.09, 9.63], [4.17, 7.38, 9.78], [-3.2, 9.44, 10.55], [1.25, 0.91, 10.55], [1.21, 5.09, 10.34], [1.18, 9.56, 10.54], [5.42, 0.96, 10.47], [5.36, 5.17, 10.33], [-2.32, 11.76, 10.62], [2.18, 3.05, 10.44], [2.03, 7.26, 10.5], [1.96, 11.85, 10.62], [6.3, 3.1, 10.48], [-2.39, 7.22, 10.48], [-2.94, 10.66, 12.7], [2.92, 0.09, 12.5], [-1.46, 8.04, 12.51], [-0.01, 10.63, 12.55], [1.5, 13.17, 12.69], [0.0, 5.46, 12.53], [1.46, 8.05, 12.68], [2.91, 10.58, 12.56], [-4.39, 13.14, 12.54], [1.42, 2.69, 12.59], [2.92, 5.34, 12.41], [4.38, 8.03, 12.47], [4.4, 2.7, 12.43], [5.91, 5.39, 12.65], [7.32, 2.68, 12.58], [-1.47, 9.76, 13.74], [-0.01, 12.37, 13.72], [-0.01, 7.13, 13.78], [1.46, 9.78, 13.79], [2.94, 12.32, 13.79], [1.46, 4.5, 13.66], [2.93, 7.11, 13.69], [4.37, 9.72, 13.76], [-2.92, 12.39, 13.77], [2.93, 1.84, 13.66], [4.39, 4.46, 13.62], [5.84, 7.16, 13.7], [5.84, 1.83, 13.71], [-1.43, 4.44, 13.68], [-0.01, 1.79, 13.73], [-2.92, 8.84, 14.94], [-1.44, 11.49, 14.96], [-1.47, 6.21, 14.92], [-0.02, 8.86, 14.95], [1.44, 11.47, 14.97], [-0.01, 3.61, 14.92], [1.48, 6.21, 14.89], [2.93, 8.85, 14.96], [4.37, 11.49, 14.99], [1.46, 0.96, 14.92], [2.94, 3.6, 14.85], [4.37, 6.22, 14.87], [4.37, 0.97, 14.94], [5.84, 3.57, 14.88], [7.32, 0.95, 14.95], [-1.47, 7.97, 16.19], [-0.01, 10.6, 16.23], [-0.0, 5.35, 16.15], [1.45, 7.98, 16.2], [2.91, 10.58, 16.22], [1.47, 2.72, 16.15], [2.93, 5.34, 16.13], [4.38, 7.96, 16.18], [-2.92, 10.59, 16.22], [-1.45, 13.22, 16.2], [4.38, 2.71, 16.14], [5.83, 5.34, 16.15], [1.44, 13.22, 16.21], [7.29, 2.71, 16.15], [-4.38, 13.23, 16.2], [5.82, 7.08, 17.43], [-1.47, 9.73, 17.49], [-1.48, 4.47, 17.4], [0.0, 7.09, 17.42], [1.44, 9.72, 17.49], [0.01, 1.83, 17.4], [1.44, 4.44, 17.36], [2.91, 7.09, 17.42], [4.38, 9.71, 17.47], [-2.93, 12.33, 17.43], [2.92, 1.83, 17.41], [4.39, 4.44, 17.39], [0.01, 12.33, 17.51], [5.83, 1.82, 17.42], [2.91, 12.36, 17.47], [0.38, 7.14, 11.47]]}, "notes_on_the_results": {"doubts": ["For H as an interstitial, at the interface: in r²SCAN, the cell without the defect is magnetic, which may be an artefact.", "For H as an interstitial, at the interface: the final single point at its lowest form is magnetic, which lowers it by 0.21 eV in r²SCAN, and it wasn't relaxed in that state.", "For H as an interstitial, at the interface: the final single point at its highest point along [100] is magnetic, which lowers it by 0.19 eV in r²SCAN, and it wasn't relaxed in that state.", "For H as an interstitial, at the interface: the final single point at its highest point along [010] is magnetic, which lowers it by 0.23 eV in r²SCAN, and it wasn't relaxed in that state.", "r²SCAN gives CoSi moments here that are probably that functional's error, and which have moved its values at such interfaces by up to about 30%. So the other methods are the better guide."]}, "run_times": ["search for forms and paths on the learned potential PET-MAD (250 atoms): 3,867 s on 16 vCPUs (Intel Xeon).", "r²SCAN relaxations of forms, paths and saddles in the DFT code, 33 runs (250 atoms): 269 to 2,710 s each on 16 vCPUs (AMD EPYC, Intel Xeon).", "search for forms and paths on the learned potential PET-MAD, 11 runs (129 to 250 atoms): 2 to 1,845 s each on 8 vCPUs (AMD EPYC, Intel Xeon).", "r²SCAN single point, with a search for lower electronic states, in the DFT code, 21 runs (129 to 250 atoms): 36 to 725 s each on one H100.", "PBEsol stresses of the perfect crystal, for its lattice, in the DFT code (8 atoms): 11 s on 16 vCPUs (AMD EPYC).", "PBEsol single point, with a search for lower electronic states, in the DFT code, 6 runs (129 to 250 atoms): 24 to 54 s each on one H100.", "RPBE stresses of the perfect crystal, for its lattice, in the DFT code (8 atoms): 11 s on 16 vCPUs (AMD EPYC).", "RPBE single point, with a search for lower electronic states, in the DFT code, 6 runs (129 to 250 atoms): 24 to 66 s each on one H100.", "r²SCAN single point, with a search for lower electronic states, in the DFT code, 2 runs (128 to 249 atoms): 32 to 287 s each on one H200.", "PBEsol single point, with a search for lower electronic states, in the DFT code, 2 runs (128 to 249 atoms): 23 to 37 s each on one H200.", "RPBE single point, with a search for lower electronic states, in the DFT code, 2 runs (128 to 249 atoms): 22 to 47 s each on one H200.", "r²SCAN relaxations of forms, paths and saddles in the DFT code, 6 runs (129 atoms): 106 to 4,302 s each on 8 vCPUs (AMD EPYC, Intel Xeon).", "PBEsol single point, with a search for lower electronic states, in the DFT code (129 atoms): 242 s on 16 vCPUs (AMD EPYC).", "RPBE single point, with a search for lower electronic states, in the DFT code (129 atoms): 254 s on 16 vCPUs (AMD EPYC)."]}